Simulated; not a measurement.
{"property": "nucleation of a metal on a surface: a small cluster", "metal": "Rh", "atoms": 3, "substrate": "Si₀.₅Ge₀.₅(100)-(2×1), with one H on each dimer atom", "series": ["Rh clusters on Si₀.₅Ge₀.₅(100)-(2×1), with one H on each dimer atom, by the number of atoms", "Clusters of 3 atoms on Si₀.₅Ge₀.₅(100)-(2×1), with one H on each dimer atom, by the metal", "Clusters of 3 Rh atoms, by the substrate"], "slab": "The slab was cut from the bulk crystal, with 7 atomic layers and an H-capped back. The lowest 2 layers and their H are held. Its cell has 80 atoms. The alloy is one random arrangement, with each layer half Ge and every dimer Si–Ge, whereas Ge gathers at a real face.", "method": "Plane-wave PAW DFT, with a dipole correction, a 2×2 k-mesh shifted off Γ and 0.03 eV of Gaussian smearing, from which the energies are extrapolated to none. r²SCAN+rVV10 (cutoff 510 eV) chose the structures. PBEsol (510 eV) and rev-vdW-DF2 (510 eV) relaxed those again wherever they give a value, with no wider search. All are on r²SCAN+rVV10's lattice. In the DFT code each final energy had a search for lower electronic states with collinear spins, which doesn't try every magnetic order. There is no spin–orbit, zero-point or thermal term, and no vibrations were calculated. The free atom is in each method's lowest state, which needn't be the real atom's.", "search": "The learned potentials PET-MAD-S v1.6.0 and PET-OMat-S v1.0.0 (with D3) and a third one relaxed 530 random, grown and altered starts, and any that split or came within 4.3 Å of its periodic image was dropped. r²SCAN+rVV10 at 450 eV on a 1×1 k-mesh shifted off Γ began to relax 8 of their low structures, and went on with 4, of which 2 had the full settings. A potential also chose some of the relaxations' steps, but every structure here ends on DFT's own forces (at most 0.06 eV/Å, or 0.08 in the other relaxed methods).", "definitions": "On the learned potentials most of this metal's clusters break bonds of this surface, so flat and heaped ones aren't compared. The energies are of the lowest structure that was met by relaxing clusters onto the surface, and include any reaction, so the binding against free atoms is only a lower bound. A positive binding is a gain.", "known_errors": "This method missed our own marks against measurements. In r²SCAN+rVV10, dimers' binding on metals had a median error of 47% (0.09 eV; always guessing the measured median gives 34%), too strong in 6 of 14, with the right sign in 10 of 11 changes over 0.1 eV. Lone atoms' binding, nearly all on metals, had a median error of 26% (0.53 eV; always guessing the measured median gives 15%), too strong in 21 of 26, with the right sign in 48 of 62 changes over 0.1 eV. Whether the flat cluster of six is the lower gave the observed wetting in 50 of 59 pairs, and wrongly said 'wets' in 9 and 'does not wet' in 0, while guessing that metals alone are wetted gets 50. No nitride, silica or passivated face was among these. A search of twice the effort from another seed, on 5 random pairs of this sort, ended over 0.1 eV lower for 3 of 10 structures and as much higher for 1 (by at most 0.6 eV, or 4% of that one's binding against free atoms).", "doubts": ["Some of these results are doubtful; see the notes after them."], "energies_eV": {"energy per atom over the bulk metal": {"r²SCAN+rVV10": 0.83, "PBEsol": 0.67, "rev-vdW-DF2": 0.84}, "binding per atom, against free atoms": {"r²SCAN+rVV10": 4.96, "PBEsol": 6.01, "rev-vdW-DF2": 5.27}}, "structures_in_r²SCAN+rVV10": {"surface_cell_ang": [[11.07, 0.0], [0.0, 11.07]], "lowest": {"shape": "planar", "distances_between_neighbours_ang": [2.72, 2.94], "each_atom's_nearest_in_the_slab_ang": ["Ge 2.38, Si 2.39, Si 2.42, Si 2.49, Ge 2.50, Si 2.51", "Si 2.32, Si 2.37, Si 2.38, Ge 2.45, Si 2.46, Ge 2.67", "H 1.70, Si 2.23, Si 2.36, Ge 2.36"], "heights_over_the_clean_slab's_highest_atom_but_H_ang": [-1.48, -0.36, 0.59], "slab_bonds_parted": {"Ge–H": 1, "Ge–Si": 3, "Si–Si": 1}, "largest_move_of_a_slab_atom_but_H_ang": 0.83, "bader_charge_e": -2.6, "atoms'_Hirshfeld_moments_muB": [0.1, 0.0, 0.2], "moment_of_the_cell_muB": 1.0, "highest_filled_and_lowest_empty_level_on_the_mesh_from_the_vacuum_eV": [-4.74, -4.29], "binding_within_the_cluster_lifted_off_and_frozen_eV": 3.31, "binding_of_that_frozen_cluster_to_the_slab_eV": 11.56, "distance_to_its_periodic_image_ang": 8.1, "atoms_from_its_middle_ang": ["Rh -0.67 -1.56 -1.06", "Rh 1.37 -0.16 0.05", "Rh -0.69 1.72 1.01"], "nearest_slab_atoms_ang": ["H 0.05 3.21 1.31", "Si -0.54 0.92 -1.07", "Si 1.12 -0.27 -2.25", "Si -1.55 -0.48 0.88", "Ge 1.62 2.15 0.83", "Si 3.66 0.01 0.62", "Si 2.91 -1.92 -0.35", "Ge -1.78 -3.15 -2.45", "Si -3.05 -1.57 -0.58", "Ge 0.87 -2.74 0.51", "Si -0.28 -1.68 -3.63", "Ge -0.40 -4.40 -0.81", "H -1.51 -1.28 2.15", "H 4.11 0.00 2.04"]}}, "lone_adatom": {"in_r²SCAN+rVV10": {"each_atom's_nearest_in_the_slab_ang": ["Si 2.28, Si 2.38, Si 2.39, Si 2.44, Ge 2.54, Si 2.57"], "heights_over_the_clean_slab's_highest_atom_but_H_ang": [-1.49], "largest_move_of_a_slab_atom_but_H_ang": 0.15, "bader_charge_e": -0.84, "atoms'_Hirshfeld_moments_muB": [0.3], "moment_of_the_cell_muB": 1.0, "highest_filled_and_lowest_empty_level_on_the_mesh_from_the_vacuum_eV": [-4.71, -4.56]}}, "free_atom's_unpaired_electrons": {"r²SCAN+rVV10": 3.0, "PBEsol": 3.0, "rev-vdW-DF2": 3.0, "HSE06+D3(BJ)": 3.0}, "bulk_metal_cohesive_energy_eV": {"r²SCAN+rVV10": 5.79, "PBEsol": 6.67, "rev-vdW-DF2": 6.11}, "clean_slab_in_r²SCAN+rVV10": {"band_edges_from_the_vacuum_on_a_2x2_mesh_through_Gamma_eV": [-5.02, -3.58]}, "other_runs": "Those of the lone adatom, the clean slab and the other references are in this pair's record of two atoms, and each smaller cluster's in its own.", "notes_on_the_results": {"doubts": ["The lone adatom lies 1.5 Å below the slab's highest atom but H, and so in the surface or a hollow of it.", "An atom of the lowest cluster of 2 lies 1.6 Å below the slab's highest atom but H, and so in the surface or a hollow of it.", "An atom of the lowest cluster lies 1.5 Å below the slab's highest atom but H, and so in the surface or a hollow of it.", "Where a surface reacts, a wider search often finds a lower lone adatom, and this one has had none. So no binding of a lone adatom, or against one, is given.", "On the learned potentials, bonds of the slab parted under 100% of the clusters of four that were let down on it. Such structures are many, so a lower one may well have been missed, for the lone adatom too."]}, "run_times": ["relaxations with a learned potential, and not DFT, 2 runs (83 atoms): 14 s each on one shared H100.", "search for a cluster's structures on the learned potential PET-MAD-S v1.6.0 (83 atoms): 1,383 s on 8 vCPUs (AMD EPYC).", "search for a cluster's structures on the learned potential PET-OMat-S v1.0.0 (83 atoms): 1,397 s on 8 vCPUs (AMD EPYC).", "r²SCAN+rVV10 points of a first look at a cluster, in the DFT code, 4 runs (83 atoms): 126 to 211 s each on 8 vCPUs (AMD EPYC, AMD EPYC 9755).", "r²SCAN+rVV10 points of a first look at a cluster (first steps chosen on PET-MAD-S v1.6.0, corrected to them), in the DFT code, 2 runs (83 atoms): 148 to 241 s each on 8 vCPUs (AMD EPYC, Intel Xeon).", "r²SCAN+rVV10 points of a first look at a cluster (first steps chosen on PET-OMat-S v1.0.0, corrected to them), in the DFT code, 2 runs (83 atoms): 266 to 427 s each on 8 vCPUs (AMD EPYC 9755, Intel Xeon).", "r²SCAN+rVV10 points that relax a cluster, in the DFT code (83 atoms): 35 s on 8 vCPUs (AMD EPYC).", "r²SCAN+rVV10 points that relax a cluster (first steps chosen on PET-MAD-S v1.6.0, corrected to them), in the DFT code (83 atoms): 230 s on 8 vCPUs (Intel Xeon).", "r²SCAN+rVV10 points that relax a cluster (first steps chosen on PET-OMat-S v1.0.0, corrected to them), in the DFT code, 2 runs (83 atoms): 143 to 147 s each on 8 vCPUs (AMD EPYC).", "r²SCAN+rVV10 points that relax a cluster, with the search for lower states, in the DFT code (83 atoms): 660 s on 16 vCPUs (Intel Xeon).", "r²SCAN+rVV10 points that relax a cluster, with the search for lower states (first steps chosen on PET-MAD-S v1.6.0, corrected to them), in the DFT code (83 atoms): 1,231 s on 16 vCPUs (Intel Xeon).", "PBEsol points that relax a cluster, with the search for lower states, in the DFT code (83 atoms): 365 s on 16 vCPUs (Intel Xeon 6975P-C).", "rev-vdW-DF2 points that relax a cluster, with the search for lower states, in the DFT code (83 atoms): 781 s on 16 vCPUs (Intel Xeon).", "r²SCAN+rVV10 single points of a cluster lifted off its slab, with the search for lower states, in the DFT code (3 atoms): 1,807 s on 8 vCPUs (Intel Xeon)."]}